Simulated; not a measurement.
{"film": "NiSi2", "space_group": "Fm-3m (225)", "method": "Exact exchange with the random phase approximation (RPA) on PBEsol's orbitals, in our DFT code, on rev-vdW-DF2's structures, with a screening cutoff of 400 eV whose convergence wasn't tested. Fermi–Dirac smearing of 0.1 eV is roughly taken out by the mean of the energy and the free energy, which wasn't tested against narrower widths. The RPA's values haven't been checked against measurements. The functionals beside it: Plane-wave PAW DFT in our DFT code, with no Hubbard U or spin–orbit coupling. rev-vdW-DF2 made the structures, and the other functionals are single points on those. Each energy had a search for lower electronic states, and is extrapolated to no smearing. optB88-vdW is close kin to rev-vdW-DF2, so their agreement shows little, and RPBE has no dispersion, which leaves layered and molecular crystals strained or unbound. VASP repeats three of the functionals on the same structures and meshes, at 600 eV, with its GW datasets for the transition metals, as the lower of runs with and without spin.", "doubt": "It's counted from ferromagnetic Ni, for which the RPA is more doubtful.", "static_energy_of_formation_from_the_solid_elements_in_eV_an_atom": {"by_mesh": [{"k_meshes": {"NiSi2": "7×7×7", "Ni": "10×10×10", "Si": "7×7×7"}, "RPA": -0.243}, {"k_meshes": {"NiSi2": "9×9×9", "Ni": "13×13×13", "Si": "9×9×9"}, "RPA": -0.244}, {"k_meshes": {"NiSi2": "11×11×11", "Ni": "16×16×16", "Si": "11×11×11"}, "RPA": -0.245}], "functionals": {"rev-vdW-DF2": -0.322, "r²SCAN+rVV10": -0.358, "optB88-vdW": -0.242, "RPBE": -0.318}, "functionals_in_VASP": {"rev-vdW-DF2": -0.339, "r²SCAN+rVV10": -0.355, "optB88-vdW": -0.25}}, "VASP's_as_a_percentage_of_dft's": {"rev-vdW-DF2": 105.3, "r²SCAN+rVV10": 99.2, "optB88-vdW": 103.3}, "functionals_as_percentages_of_the_RPA_on_its_finest_mesh": {"rev-vdW-DF2": 131, "r²SCAN+rVV10": 146, "optB88-vdW": 99, "RPBE": 130}, "structure_in_rev-vdW-DF2": {"cell": {"a_Å": 3.845, "b_Å": 3.845, "c_Å": 3.845, "alpha": 60.0, "beta": 60.0, "gamma": 60.0}, "fractional_positions": "Si 0.2500 0.2500 0.2500; Si 0.7500 0.7500 0.7500; Ni 0.0000 0.0000 0.0000"}, "run_times": ["the RPA on PBEsol's orbitals, in our DFT code, 4 runs (1 to 3 atoms): 10 to 17 s each on one H200.", "the RPA on PBEsol's orbitals, in our DFT code, 5 runs (1 to 2 atoms): 8 to 10 s each on one H100."]}